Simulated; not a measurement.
{"material": "Pmmn Cu₃Sn(001) on P-3m1 SnSe₂(0001)", "family": "metals on semiconductors and insulators", "design": {"substrate": "SnSe2", "film": "Cu3Sn", "fit": 1}, "method": "One abrupt interface between two stoichiometric slabs in vacuum, at 0 K, with the film strained to the substrate. Indices are on the axes of each space group's standard setting. Each crystal was relaxed beforehand in r²SCAN+rVV10 in VASP. The learned potential PET-MAD ranked its faces and endings, and with D3 chose the arrangement, and but for magnetic metals and some other magnets set the film's thinning and inner displacements and each slab's far face, which DFT holds as they are. r²SCAN+rVV10 in our DFT code (PAW, 480 eV, dipole correction) relaxed up to 6 Å on each side of the interface, and the same atoms of each slab alone, for up to three pairs of endings. The values are those of the pair with the highest work of separation less the cost of its two cuts, which is the potential's less what the bare slabs gain in DFT. Band edges are those of the unstrained bulk crystals in HSE06, plus any spin–orbit shift from r²SCAN in VASP, lined up by the atoms' potentials in each slab's middle, and followed to the interface along any field there.", "check_against_measurements": {"summary": "The barriers were compared with published measurements on 249 pairs, whatever face was measured and with a pair's two barriers related by its measured gap, and were 0.45 eV off for electrons and 0.53 for holes (root mean square), with the largest misses on wide gaps. Their differences between two substrates under one metal beat predicting none, though for electrons only narrowly without the gaps of over 5 eV, but those between two metals on one substrate didn't: they were 0.44 eV off against 0.38, though 70% of those measured at 0.2 eV or more had the right sign. The works were compared with those of 62 pairs, mostly from liquid drops on ceramics or glass and then raised by 28% (the median by which the solid metals' calculated surface energies exceed their liquids' measured surface tensions), and were 0.76 J/m² too high on average, most of all on nitrides, SiC and diamond, and their differences were worse than predicting none (1.04 against 0.54 J/m²). The dipole is unchecked. Where two metals' barriers were calculated to differ by 0.65 eV or more, the measured difference was typically a third of that, so a ranking of metals is the calculation's, and may not hold in real contacts. The 25 electron barriers that were calculated at 0.6 eV or less, with 1.5 eV or more for holes, were 0.5 eV too low on average. About a fifth of the library was added after this comparison: most of its magnets, ordered alloys and semimetals, every crystal of over 24 atoms, and those with Pr, Nd or a noble gas. Eleven electron barriers with those metals, seven of them Cr's, were then 0.77 eV off, or 0.43 without Cr on BN, which was 2.2 eV too low. Three more were stopped unfinished.", "properties": {"electron barrier": {"bar": "missed, with an error in a change of substrate of 0.63 eV, against a bar of 0.40 and 1.31 for predicting no change", "least_change_taken_as_resolved": "0.65 eV"}, "hole barrier": {"bar": "missed, with an error in a change of substrate of 0.80 eV, against a bar of 0.40 and 1.71 for predicting no change", "least_change_taken_as_resolved": "0.8 eV"}}, "failed": {"a barrier's change between two metals on one substrate": "an error of 0.44 eV, against a bar of 0.40 and 0.38 for predicting no change", "work of separation": "an error in a change of 1.04 J/m², against a bar of 0.45 and 0.54 for predicting no change"}}, "known_limit": "Against measurements of liquid metals on crystals with a gap, this method's works of separation did worse than predicting no change. They are those of ideal, clean faces, and can be many times the measured ones, above all on diamond, SiC and nitrides.", "warnings": ["Nothing tests how far the two crystals would react in time, or whether this interface could be grown. Other faces, endings or oxygen contents can give very different values."], "caution": "Some of these results are doubtful; see the notes after them.", "substrate": {"formula": "SnSe2", "space_group": "P-3m1", "lattice_lengths_A": [3.835, 3.835, 6.22], "face": "(0001)", "cells_in_the_ending": 1, "outer_planes_before_relaxing": "Se, Sn at 1.6 Å", "on_the_relaxed_bare_face": "each element's outermost atom lies at a depth of 0.0 Å for Se and 1.6 Å for Sn", "hse06_gap_eV": 1.27, "r2scan_rvv10_gap_without_spin_orbit_coupling_eV": 0.89, "spin_orbit_coupling_included": true, "bare_ionisation_energy_eV": 6.45, "bare_electron_affinity_eV": 5.18}, "film": {"formula": "Cu3Sn", "space_group": "Pmmn", "lattice_lengths_A": [4.282, 5.459, 4.757], "face": "(001)", "cells_in_the_ending": 1, "outer_planes_before_relaxing": "CuSn, Cu₂ at 0.9 Å, Cu₂ at 2.4 Å", "on_the_relaxed_bare_face": "each element's outermost atom lies at a depth of 0.0 Å for Sn and 0.5 Å for Cu", "note": "The lattice lengths are the unstrained crystal's, and the bare levels the strained film's.", "bare_work_function_eV": 4.64}, "fit": "4 cells of Cu₃Sn(001) on 7 of SnSe₂(0001), with [1-10] along [1-100], in 89.1 Å² and 180 atoms; the film is strained by −0.3% and −4.4% in the plane and +3.1% along its normal", "values": {"electron_barrier_eV": 0.14, "hole_barrier_eV": 1.13, "work_of_separation_J_per_m2": 0.49, "shortest_distance_across_A": 2.58, "interface_dipole_eV": -0.68}, "standard_errors": {"electron_barrier_eV": 0.2, "hole_barrier_eV": 0.2, "interface_dipole_eV": 0.2}, "definitions": {"electron_barrier_eV": "The substrate's conduction edge less the Fermi level.", "hole_barrier_eV": "The Fermi level less the substrate's valence edge.", "work_of_separation_J_per_m2": "The energy to part the interface into two relaxed slabs, with the film still strained.", "shortest_distance_across_A": "The shortest distance between an atom of the substrate and one of the film.", "interface_dipole_eV": "How far joining raises the film's levels against the substrate's, from where a common vacuum level puts them.", "standard_errors": "Rough allowances for tied endings, a field in a slab, charge in r²SCAN's bands or a semimetal's gap on the k-mesh. They aren't statistical, and leave out the method's own error."}, "search": ["the learned potential PET-MAD, with D3's dispersion, relaxed 32 placings, and has a work of separation of 0.64 J/m² for this one", "SnSe₂ ends, before relaxing and in one cell of its face, in Se, Sn at 1.6 Å", "Cu₃Sn ends, before relaxing and in one cell of its face, in CuSn, Cu₂ at 0.9 Å, Cu₂ at 2.4 Å"], "other_endings": [], "bonding": "shortest distance across 2.58 Å (Cu–Se, the film's atom first); contacts within 1.17 times their covalent radii and 0.7 Å of both atoms' shortest: Cu–Se 4.5 per nm² at 2.58–2.76 Å, Sn–Se 4.5 per nm² at 2.59–2.91 Å", "structure": {"cell_A": [[0.0, 6.642, 0.0], [-13.421, -3.321, 0.0], [0.0, 0.0, 50.4]], "symbols": "Se Sn Se Se Sn Se Se Sn Se Se Sn Se Se Sn Se Se Sn Se Se Sn Se Se Sn Se Se Sn Se Se Sn Se Se Sn Se Se Sn Se Se Sn Se Se Sn Se Se Sn Se Se Sn Se Se Sn Se Se Sn Se Se Sn Se Se Sn Se Se Sn Se Se Sn Se Se Sn Se Se Sn Se Se Sn Se Se Sn Se Se Sn Se Se Sn Se Sn Cu Cu Cu Cu Cu Cu Sn Sn Cu Cu Cu Cu Cu Cu Sn Sn Cu Cu Cu Cu Cu Cu Sn Sn Cu Cu Cu Cu Cu Cu Sn Sn Cu Cu Cu Cu Cu Cu Sn Sn Cu Cu Cu Cu Cu Cu Sn Sn Cu Cu Cu Cu Cu Cu Sn Sn Cu Cu Cu Cu Cu Cu Sn Sn Cu Cu Cu Cu Cu Cu Sn Sn Cu Cu Cu Cu Cu Cu Sn Sn Cu Cu Cu Cu Cu Cu Sn Sn Cu Cu Cu Cu Cu Cu Sn", "substrate_atoms": 84, "positions_from_the_learned_potential_A": [[-9.58, 1.11, 6.6], [-11.5, 0.0, 8.17], [-11.5, 2.22, 9.74], [-9.59, 1.11, 12.77], [-11.5, 0.0, 14.35], [-11.5, 2.21, 15.92], [-9.59, 1.11, 18.99], [-11.5, 0.0, 20.57], [-11.5, 2.21, 22.14], [-9.58, 1.18, 25.12], [-11.46, 0.04, 26.65], [-11.6, 2.37, 28.4], [-5.74, 1.11, 6.6], [-7.66, 0.0, 8.17], [-7.66, 2.22, 9.74], [-5.75, 1.11, 12.77], [-7.67, 0.0, 14.35], [-7.67, 2.21, 15.92], [-5.75, 1.11, 18.99], [-7.67, 0.0, 20.57], [-7.67, 2.21, 22.14], [-5.79, 1.09, 25.05], [-7.67, -0.01, 26.63], [-7.64, 2.18, 28.3], [-7.66, 4.43, 6.6], [-9.58, 3.32, 8.17], [-9.58, -1.1, 9.74], [-7.67, 4.43, 12.77], [-9.59, 3.32, 14.35], [-9.59, -1.11, 15.92], [-7.67, 4.43, 18.99], [-9.59, 3.32, 20.57], [-9.59, -1.11, 22.14], [-7.7, 4.44, 25.1], [-9.57, 3.35, 26.73], [-9.51, -1.08, 28.44], [-1.91, 1.11, 6.6], [-3.83, 0.0, 8.17], [-3.83, 2.22, 9.74], [-1.92, 1.11, 12.77], [-3.83, 0.0, 14.35], [-3.83, 2.21, 15.92], [-1.92, 1.11, 18.99], [-3.83, 0.0, 20.57], [-3.83, 2.21, 22.14], [-1.95, 1.09, 25.07], [-3.87, 0.0, 26.62], [-3.95, 2.22, 28.35], [-3.83, 4.43, 6.6], [-5.74, 3.32, 8.17], [-5.75, -1.1, 9.74], [-3.83, 4.43, 12.77], [-5.75, 3.32, 14.35], [-5.75, -1.11, 15.92], [-3.83, 4.43, 18.99], [-5.75, 3.32, 20.57], [-5.75, -1.11, 22.14], [-3.88, 4.42, 25.02], [-5.77, 3.3, 26.59], [-5.74, -1.13, 28.28], [-11.5, -2.21, 6.6], [-13.41, -3.32, 8.17], [-13.42, -1.1, 9.74], [-11.5, -2.21, 12.77], [0.0, 0.0, 14.35], [0.0, 2.21, 15.92], [-11.5, -2.21, 18.99], [0.0, 0.0, 20.57], [0.0, 2.21, 22.14], [-11.43, -2.18, 25.11], [-13.41, 3.25, 26.48], [-0.06, 2.18, 28.1], [-13.41, 1.11, 6.6], [-1.91, 3.32, 8.17], [-1.91, 5.54, 9.74], [0.0, 4.43, 12.77], [-1.92, 3.32, 14.35], [-1.92, 5.53, 15.92], [0.0, 4.43, 18.99], [-1.92, 3.32, 20.57], [-1.92, 5.53, 22.14], [-13.41, 1.03, 25.02], [-2.0, 3.36, 26.57], [-1.86, 5.42, 28.38], [-10.05, -1.8, 43.8], [-11.72, 0.27, 43.39], [-10.86, 2.53, 42.78], [-9.23, 0.5, 42.78], [-12.58, 1.35, 41.29], [-10.87, -0.8, 41.29], [-8.37, -0.56, 40.63], [-10.05, 1.52, 40.32], [-10.05, -1.8, 38.87], [-11.72, 0.27, 38.61], [-10.87, 2.54, 37.91], [-9.21, 0.5, 37.9], [-12.57, 1.33, 36.41], [-10.88, -0.78, 36.41], [-8.37, -0.56, 35.72], [-10.03, 1.52, 35.47], [-10.02, -1.83, 34.01], [-11.72, 0.26, 33.78], [-10.88, 2.51, 33.04], [-9.19, 0.46, 33.04], [-12.58, 1.32, 31.61], [-10.89, -0.8, 31.58], [-8.44, -0.63, 30.75], [-10.02, 1.5, 30.61], [-13.4, 2.35, 43.8], [-1.66, 1.1, 43.39], [-0.8, 3.36, 42.78], [-12.58, -1.99, 42.78], [-2.52, 2.18, 41.29], [-0.8, 0.03, 41.29], [-11.73, 3.6, 40.63], [-13.4, -0.97, 40.32], [-13.4, 2.35, 38.87], [-1.66, 1.1, 38.61], [-0.81, 3.37, 37.91], [-12.57, -1.99, 37.9], [-2.5, 2.16, 36.41], [-0.81, 0.05, 36.41], [-11.72, 3.59, 35.73], [-13.4, -0.97, 35.49], [-13.4, 2.34, 34.03], [-1.67, 1.11, 33.78], [-0.84, 3.39, 33.08], [-12.55, -2.01, 33.1], [-2.49, 2.17, 31.59], [-0.79, 0.05, 31.62], [-11.74, 3.56, 30.85], [-13.4, -0.98, 30.69], [-3.34, 3.18, 43.8], [-5.01, 5.25, 43.39], [-4.15, 0.87, 42.78], [-2.52, 5.48, 42.78], [-5.87, -0.31, 41.29], [-4.16, 4.18, 41.29], [-1.66, 4.43, 40.63], [-3.34, -0.14, 40.32], [-3.33, 3.18, 38.87], [-5.01, 5.26, 38.61], [-4.16, 0.88, 37.91], [-2.5, 5.48, 37.9], [-5.86, -0.33, 36.41], [-4.17, 4.2, 36.41], [-1.66, 4.43, 35.73], [-3.35, -0.14, 35.47], [-3.35, 3.19, 34.02], [-5.03, 5.26, 33.7], [-4.18, 0.91, 33.04], [-2.5, 5.49, 33.04], [-5.89, -0.27, 31.55], [-4.14, 4.18, 31.58], [-1.63, 4.45, 30.82], [-3.34, -0.15, 30.63], [-6.69, 0.69, 43.8], [-8.37, 2.76, 43.39], [-7.51, -1.62, 42.78], [-5.87, 2.99, 42.78], [-9.23, 3.84, 41.29], [-7.51, 1.69, 41.29], [-5.02, 1.94, 40.63], [-6.69, 4.01, 40.32], [-6.69, 0.69, 38.87], [-8.37, 2.77, 38.61], [-7.52, -1.61, 37.91], [-5.86, 2.99, 37.9], [-9.22, 3.82, 36.41], [-7.52, 1.71, 36.41], [-5.01, 1.94, 35.73], [-6.69, 4.01, 35.45], [-6.68, 0.68, 34.03], [-8.34, 2.74, 33.71], [-7.52, -1.61, 32.99], [-5.86, 2.96, 32.98], [-9.22, 3.79, 31.58], [-7.48, 1.63, 31.53], [-4.94, 1.98, 30.71], [-6.69, 4.01, 30.57]], "relaxed_positions_A": [[-9.58, 1.11, 6.6], [-11.5, 0.0, 8.17], [-11.5, 2.22, 9.74], [-9.59, 1.11, 12.77], [-11.5, 0.0, 14.35], [-11.5, 2.21, 15.92], [-9.59, 1.11, 18.99], [-11.5, 0.0, 20.57], [-11.5, 2.21, 22.14], [-9.59, 1.2, 25.12], [-11.45, 0.05, 26.68], [-11.55, 2.36, 28.43], [-5.74, 1.11, 6.6], [-7.66, 0.0, 8.17], [-7.66, 2.22, 9.74], [-5.75, 1.11, 12.77], [-7.67, 0.0, 14.35], [-7.67, 2.21, 15.92], [-5.75, 1.11, 18.99], [-7.67, 0.0, 20.57], [-7.67, 2.21, 22.14], [-5.76, 1.12, 25.06], [-7.67, 0.0, 26.63], [-7.64, 2.21, 28.28], [-7.66, 4.43, 6.6], [-9.58, 3.32, 8.17], [-9.58, -1.1, 9.74], [-7.67, 4.43, 12.77], [-9.59, 3.32, 14.35], [-9.59, -1.11, 15.92], [-7.67, 4.43, 18.99], [-9.59, 3.32, 20.57], [-9.59, -1.11, 22.14], [-7.71, 4.44, 25.09], [-9.56, 3.36, 26.75], [-9.49, -1.05, 28.42], [-1.91, 1.11, 6.6], [-3.83, 0.0, 8.17], [-3.83, 2.22, 9.74], [-1.92, 1.11, 12.77], [-3.83, 0.0, 14.35], [-3.83, 2.21, 15.92], [-1.92, 1.11, 18.99], [-3.83, 0.0, 20.57], [-3.83, 2.21, 22.14], [-1.93, 1.11, 25.11], [-3.86, 0.02, 26.65], [-3.93, 2.24, 28.37], [-3.83, 4.43, 6.6], [-5.74, 3.32, 8.17], [-5.75, -1.1, 9.74], [-3.83, 4.43, 12.77], [-5.75, 3.32, 14.35], [-5.75, -1.11, 15.92], [-3.83, 4.43, 18.99], [-5.75, 3.32, 20.57], [-5.75, -1.11, 22.14], [-3.88, 4.44, 25.04], [-5.76, 3.32, 26.61], [-5.74, -1.13, 28.29], [-11.5, -2.21, 6.6], [-13.41, -3.32, 8.17], [-13.42, -1.1, 9.74], [-11.5, -2.21, 12.77], [0.0, 0.0, 14.35], [0.0, 2.21, 15.92], [-11.5, -2.21, 18.99], [0.0, 0.0, 20.57], [0.0, 2.21, 22.14], [-11.42, -2.17, 25.14], [-13.4, 3.26, 26.54], [-0.05, 2.21, 28.15], [-13.41, 1.11, 6.6], [-1.91, 3.32, 8.17], [-1.91, 5.54, 9.74], [0.0, 4.43, 12.77], [-1.92, 3.32, 14.35], [-1.92, 5.53, 15.92], [0.0, 4.43, 18.99], [-1.92, 3.32, 20.57], [-1.92, 5.53, 22.14], [-13.4, 1.03, 25.04], [-1.99, 3.38, 26.6], [-1.87, 5.45, 28.43], [-10.05, -1.82, 43.9], [-11.73, 0.25, 43.49], [-10.87, 2.52, 42.88], [-9.23, 0.48, 42.88], [-12.59, 1.33, 41.39], [-10.87, -0.82, 41.39], [-8.37, -0.57, 40.74], [-10.05, 1.5, 40.43], [-10.05, -1.82, 38.97], [-11.73, 0.26, 38.72], [-10.88, 2.52, 38.01], [-9.22, 0.48, 38.01], [-12.57, 1.31, 36.52], [-10.88, -0.8, 36.52], [-8.37, -0.58, 35.84], [-10.04, 1.51, 35.54], [-10.03, -1.84, 34.08], [-11.72, 0.25, 33.85], [-10.88, 2.5, 33.08], [-9.19, 0.44, 33.08], [-12.58, 1.31, 31.67], [-10.9, -0.8, 31.65], [-8.45, -0.63, 30.79], [-10.03, 1.5, 30.66], [-13.41, 2.33, 43.9], [-1.66, 1.08, 43.49], [-0.8, 3.35, 42.88], [-12.59, -2.01, 42.88], [-2.52, 2.16, 41.39], [-0.8, 0.01, 41.39], [-11.73, 3.58, 40.74], [-13.4, -0.99, 40.43], [-13.4, 2.33, 38.97], [-1.66, 1.09, 38.72], [-0.81, 3.35, 38.01], [-12.57, -2.01, 38.01], [-2.51, 2.14, 36.52], [-0.81, 0.03, 36.52], [-11.72, 3.57, 35.85], [-13.41, -0.99, 35.56], [-13.41, 2.33, 34.1], [-1.68, 1.1, 33.83], [-0.84, 3.38, 33.13], [-12.56, -2.03, 33.14], [-2.49, 2.15, 31.64], [-0.81, 0.04, 31.67], [-11.74, 3.57, 30.91], [-13.4, -0.99, 30.73], [-3.34, 3.16, 43.9], [-5.02, 5.24, 43.49], [-4.16, 0.86, 42.88], [-2.52, 5.46, 42.88], [-5.88, -0.33, 41.39], [-4.16, 4.16, 41.39], [-1.66, 4.41, 40.74], [-3.34, -0.16, 40.43], [-3.34, 3.16, 38.97], [-5.02, 5.24, 38.72], [-4.17, 0.86, 38.01], [-2.51, 5.46, 38.01], [-5.86, -0.35, 36.52], [-4.17, 4.18, 36.52], [-1.67, 4.41, 35.85], [-3.35, -0.16, 35.53], [-3.36, 3.18, 34.09], [-5.03, 5.25, 33.73], [-4.19, 0.91, 33.06], [-2.51, 5.47, 33.06], [-5.89, -0.29, 31.59], [-4.15, 4.17, 31.62], [-1.63, 4.42, 30.87], [-3.35, -0.16, 30.66], [-6.7, 0.67, 43.9], [-8.37, 2.74, 43.49], [-7.51, -1.63, 42.88], [-5.88, 2.97, 42.88], [-9.23, 3.82, 41.39], [-7.51, 1.67, 41.39], [-5.02, 1.92, 40.74], [-6.69, 3.99, 40.43], [-6.69, 0.67, 38.97], [-8.37, 2.75, 38.72], [-7.52, -1.63, 38.01], [-5.86, 2.97, 38.01], [-9.22, 3.8, 36.52], [-7.52, 1.69, 36.52], [-5.01, 1.92, 35.85], [-6.69, 3.99, 35.51], [-6.69, 0.67, 34.1], [-8.35, 2.73, 33.74], [-7.52, -1.61, 33.02], [-5.86, 2.95, 33.0], [-9.24, 3.8, 31.63], [-7.49, 1.62, 31.58], [-4.95, 1.96, 30.72], [-6.71, 4.0, 30.58]], "largest_force_eV_per_A": 0.017}, "notes_on_the_results": {"warnings": ["The Fermi level has reached r²SCAN's own conduction band, whose carriers hold it back, so the barriers are less sure. The edges are read just behind the relaxed atoms."]}, "run_times": ["structure search with the learned potential PET-MAD and D3 (180 atoms): 218 s on 16 vCPUs (Intel Xeon).", "r²SCAN+rVV10 potentials and edges of a bulk crystal in our DFT code (3 atoms): 5 s on 16 vCPUs (Intel Xeon).", "HSE06 band edges of a bulk crystal in our DFT code (3 atoms): 6 s on 16 vCPUs (AMD EPYC).", "r²SCAN+rVV10 relaxation of a slab in our DFT code, 3 runs (84 to 180 atoms): 74 to 1,277 s each on 16 vCPUs (Intel Xeon).", "r²SCAN+rVV10 single point of a slab in our DFT code (180 atoms): 595 s on 60 vCPUs (Intel Xeon).", "r²SCAN+rVV10 single point of a slab in our DFT code, 2 runs (84 to 96 atoms): 156 to 266 s each on 16 vCPUs (Intel Xeon)."]}